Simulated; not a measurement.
{"series": "Reactions of Rh(Me-amd)(CO) in the gas: oxidative addition", "what_changes": "the other molecule", "about": "These values are gathered from the members' own records, and the series may have further members that aren't given here. A pair of members is compared in the methods that have both. The methods disagree on it if two put it in opposite orders, each by more than any stated margin, and it's otherwise too close to tell if one is within that margin. Signs are counted likewise. A percentage is null where the mean size is within the margin. Agreement between methods doesn't show that they're right.", "quantities": [{"quantity": "the reaction's enthalpy at 298 K, in kJ/mol", "methods_and_checks": ["Single points in def2-TZVPD in PySCF, on ωB97X-D3(BJ) structures (or in a few cases ωB97X-V's) that the learned potential OrbMol-v2 proposed, with harmonic thermal terms. Each is one reaction of free molecules in the gas, which was listed by rule, and the pair may react faster in another way. Against measurements on small molecules, ωB97M-V missed three of our five marks. Its reaction enthalpies are off by 7 kJ/mol on average (8%) in 27 cases with no transition metal, which passed, and by 20 (24%) in 14 with one, which missed. Its 16 rates of abstraction are off threefold on average, which passed. Its 12 other rates are off twentyfold, and their changes between like cases by 106%, which missed. The worst are its only two of transition metals: Ti(NMe2)4 with NH3 is ten million times too slow, for no known reason, and Fe(CO)4 with H2, which changes spin, 20,000 times too fast. Its 20 activation energies are off by 7 kJ/mol (42%), which missed. In that order CCSD(T), which lacks that Ti case, is off by 6%, 16%, elevenfold, eightfold and 21%. Four more cases have no calculated rate. Nearly all the rates are of silanes and germanes, and none is of Mo, W, Ru, Rh or Ir, nor of an exchange between centres, a silylation, an addition to an oxo or a transfer of O."], "members": [{"member": "Rh(Me-amd)(CO) + CH3CH2I → Rh(Me-amd)(C2H5)I(CO) (Me-amd is N,N'-dimethylacetamidinate, C4H9N2)", "note": "Its own record has doubts.", "ωB97M-V": -169.9, "PW6B95-D3(BJ)": -170.8, "PBE0-D3(BJ)": -179.7, "r²SCAN-D4": -202.9}, {"member": "Rh(Me-amd)(CO) + CH4 → RhH(Me-amd)(CH3)(CO) (Me-amd is N,N'-dimethylacetamidinate, C4H9N2)", "note": "Its own record has doubts.", "ωB97M-V": -17.2, "PW6B95-D3(BJ)": -7.8, "PBE0-D3(BJ)": -23.1, "r²SCAN-D4": -42.6}, {"member": "Rh(Me-amd)(CO) + Cl2 → Rh(Me-amd)Cl2(CO) (Me-amd is N,N'-dimethylacetamidinate, C4H9N2)", "note": "Its own record has doubts.", "ωB97M-V": -294.8, "PW6B95-D3(BJ)": -290.4, "PBE0-D3(BJ)": -295.8, "r²SCAN-D4": -328.8}, {"member": "Rh(Me-amd)(CO) + GeH4 → RhH(Me-amd)(GeH3)(CO) (Me-amd is N,N'-dimethylacetamidinate, C4H9N2)", "note": "Its own record has doubts.", "ωB97M-V": -147.7, "PW6B95-D3(BJ)": -144.3, "PBE0-D3(BJ)": -157.8, "r²SCAN-D4": -172.3}, {"member": "Rh(Me-amd)(CO) + H2O → RhH(Me-amd)(OH)(CO) (Me-amd is N,N'-dimethylacetamidinate, C4H9N2)", "note": "Its own record has doubts.", "ωB97M-V": -27.8, "PW6B95-D3(BJ)": -23.6, "PBE0-D3(BJ)": -32.5, "r²SCAN-D4": -66.9}, {"member": "Rh(Me-amd)(CO) + H2S → RhH(Me-amd)(SH)(CO) (Me-amd is N,N'-dimethylacetamidinate, C4H9N2)", "note": "Its own record has doubts.", "ωB97M-V": -117.0, "PW6B95-D3(BJ)": -116.2, "PBE0-D3(BJ)": -130.3, "r²SCAN-D4": -152.7}, {"member": "Rh(Me-amd)(CO) + HBr → RhH(Me-amd)Br(CO) (Me-amd is N,N'-dimethylacetamidinate, C4H9N2)", "note": "Its own record has doubts.", "ωB97M-V": -156.1, "PW6B95-D3(BJ)": -152.7, "PBE0-D3(BJ)": -163.1, "r²SCAN-D4": -181.8}, {"member": "Rh(Me-amd)(CO) + HCl → RhH(Me-amd)Cl(CO) (Me-amd is N,N'-dimethylacetamidinate, C4H9N2)", "note": "Its own record has doubts.", "ωB97M-V": -134.0, "PW6B95-D3(BJ)": -129.7, "PBE0-D3(BJ)": -139.2, "r²SCAN-D4": -160.7}, {"member": "Rh(Me-amd)(CO) + HF → RhH(Me-amd)F(CO) (Me-amd is N,N'-dimethylacetamidinate, C4H9N2)", "note": "Its own record has doubts.", "ωB97M-V": -58.6, "PW6B95-D3(BJ)": -52.8, "PBE0-D3(BJ)": -57.4, "r²SCAN-D4": -90.4}, {"member": "Rh(Me-amd)(CO) + HI → RhH(Me-amd)I(CO) (Me-amd is N,N'-dimethylacetamidinate, C4H9N2)", "note": "Its own record has doubts.", "ωB97M-V": -171.1, "PW6B95-D3(BJ)": -170.0, "PBE0-D3(BJ)": -181.8, "r²SCAN-D4": -198.1}, {"member": "Rh(Me-amd)(CO) + N2H4 → Rh(Me-amd)(NH2)2(CO) (Me-amd is N,N'-dimethylacetamidinate, C4H9N2)", "note": "Its own record has doubts.", "ωB97M-V": -100.4, "PW6B95-D3(BJ)": -102.2, "PBE0-D3(BJ)": -113.8, "r²SCAN-D4": -164.1}, {"member": "Rh(Me-amd)(CO) + NH3 → RhH(Me-amd)(NH2)(CO) (Me-amd is N,N'-dimethylacetamidinate, C4H9N2)", "note": "Its own record has doubts.", "ωB97M-V": -24.9, "PW6B95-D3(BJ)": -20.6, "PBE0-D3(BJ)": -32.9, "r²SCAN-D4": -60.4}, {"member": "Rh(Me-amd)(CO) + PH3 → RhH(Me-amd)(PH2)(CO) (Me-amd is N,N'-dimethylacetamidinate, C4H9N2)", "note": "Its own record has doubts.", "ωB97M-V": -119.7, "PW6B95-D3(BJ)": -121.0, "PBE0-D3(BJ)": -136.8, "r²SCAN-D4": -151.7}, {"member": "Rh(Me-amd)(CO) + Si2H6 → Rh(Me-amd)(SiH3)2(CO) (Me-amd is N,N'-dimethylacetamidinate, C4H9N2)", "note": "Its own record has doubts.", "ωB97M-V": -206.6, "PW6B95-D3(BJ)": -201.2, "PBE0-D3(BJ)": -209.4, "r²SCAN-D4": -227.2}, {"member": "Rh(Me-amd)(CO) + SiH2Cl2 → Rh(Me-amd)(SiH2Cl)Cl(CO) (Me-amd is N,N'-dimethylacetamidinate, C4H9N2)", "note": "Its own record has doubts.", "ωB97M-V": -135.4, "PW6B95-D3(BJ)": -135.9, "PBE0-D3(BJ)": -142.5, "r²SCAN-D4": -154.1}, {"member": "Rh(Me-amd)(CO) + SiH2Cl2 → RhH(Me-amd)(SiHCl2)(CO) (Me-amd is N,N'-dimethylacetamidinate, C4H9N2)", "note": "Its own record has doubts.", "ωB97M-V": -182.5, "PW6B95-D3(BJ)": -175.8, "PBE0-D3(BJ)": -189.0, "r²SCAN-D4": -202.9}, {"member": "Rh(Me-amd)(CO) + SiH4 → RhH(Me-amd)(SiH3)(CO) (Me-amd is N,N'-dimethylacetamidinate, C4H9N2)", "note": "Its own record has doubts.", "ωB97M-V": -155.1, "PW6B95-D3(BJ)": -150.9, "PBE0-D3(BJ)": -165.8, "r²SCAN-D4": -179.7}], "agreement": {"margin": 4.0, "all methods": {"on_each_member's_sign": {"agree": 17, "disagree": 0}, "on_each_pair's_order": {"agree": 123, "disagree": 4, "too_close_to_tell": 9}}, "PW6B95-D3(BJ) against ωB97M-V": {"on_each_member's_sign": {"agree": 17, "disagree": 0}, "on_each_pair's_order": {"agree": 131, "disagree": 0, "too_close_to_tell": 5}, "mean_difference": 3.11, "mean_absolute_difference_as_percent_of_the_mean_size": 2.8, "mean_absolute_difference_in_changes_between_members_as_percent_of_their_mean_size": 4.4}, "PBE0-D3(BJ) against ωB97M-V": {"on_each_member's_sign": {"agree": 17, "disagree": 0}, "on_each_pair's_order": {"agree": 130, "disagree": 0, "too_close_to_tell": 6}, "mean_difference": -7.77, "mean_absolute_difference_as_percent_of_the_mean_size": 6.1, "mean_absolute_difference_in_changes_between_members_as_percent_of_their_mean_size": 6.7}, "r²SCAN-D4 against ωB97M-V": {"on_each_member's_sign": {"agree": 17, "disagree": 0}, "on_each_pair's_order": {"agree": 124, "disagree": 3, "too_close_to_tell": 9}, "mean_difference": -30.5, "mean_absolute_difference_as_percent_of_the_mean_size": 23.4, "mean_absolute_difference_in_changes_between_members_as_percent_of_their_mean_size": 13.1}}}, {"quantity": "the enthalpy of the fastest path's highest saddle over the free reactants at 298 K, in kJ/mol", "methods_and_checks": ["Single points in def2-TZVPD in PySCF, on ωB97X-D3(BJ) structures (or in a few cases ωB97X-V's) that the learned potential OrbMol-v2 proposed, with harmonic thermal terms. Each is one reaction of free molecules in the gas, which was listed by rule, and the pair may react faster in another way. Against measurements on small molecules, ωB97M-V missed three of our five marks. Its reaction enthalpies are off by 7 kJ/mol on average (8%) in 27 cases with no transition metal, which passed, and by 20 (24%) in 14 with one, which missed. Its 16 rates of abstraction are off threefold on average, which passed. Its 12 other rates are off twentyfold, and their changes between like cases by 106%, which missed. The worst are its only two of transition metals: Ti(NMe2)4 with NH3 is ten million times too slow, for no known reason, and Fe(CO)4 with H2, which changes spin, 20,000 times too fast. Its 20 activation energies are off by 7 kJ/mol (42%), which missed. In that order CCSD(T), which lacks that Ti case, is off by 6%, 16%, elevenfold, eightfold and 21%. Four more cases have no calculated rate. Nearly all the rates are of silanes and germanes, and none is of Mo, W, Ru, Rh or Ir, nor of an exchange between centres, a silylation, an addition to an oxo or a transfer of O."], "members": [{"member": "Rh(Me-amd)(CO) + CH3CH2I → Rh(Me-amd)(C2H5)I(CO) (Me-amd is N,N'-dimethylacetamidinate, C4H9N2)", "note": "Its own record has doubts.", "ωB97M-V": -34.8, "PW6B95-D3(BJ)": -43.8, "PBE0-D3(BJ)": -48.6, "r²SCAN-D4": -66.5}, {"member": "Rh(Me-amd)(CO) + CH4 → RhH(Me-amd)(CH3)(CO) (Me-amd is N,N'-dimethylacetamidinate, C4H9N2)", "note": "Its own record has doubts.", "ωB97M-V": -11.1, "PW6B95-D3(BJ)": -3.0, "PBE0-D3(BJ)": -19.0, "r²SCAN-D4": -36.2}, {"member": "Rh(Me-amd)(CO) + H2O → RhH(Me-amd)(OH)(CO) (Me-amd is N,N'-dimethylacetamidinate, C4H9N2)", "note": "Its own record has doubts.", "ωB97M-V": 21.7, "PW6B95-D3(BJ)": 23.2, "PBE0-D3(BJ)": 13.2, "r²SCAN-D4": -19.5}, {"member": "Rh(Me-amd)(CO) + H2S → RhH(Me-amd)(SH)(CO) (Me-amd is N,N'-dimethylacetamidinate, C4H9N2)", "note": "Its own record has doubts.", "ωB97M-V": -98.0, "PW6B95-D3(BJ)": -100.5, "PBE0-D3(BJ)": -115.7, "r²SCAN-D4": -135.4}, {"member": "Rh(Me-amd)(CO) + HF → RhH(Me-amd)F(CO) (Me-amd is N,N'-dimethylacetamidinate, C4H9N2)", "note": "Its own record has doubts.", "ωB97M-V": 9.9, "PW6B95-D3(BJ)": 12.7, "PBE0-D3(BJ)": 6.1, "r²SCAN-D4": -27.3}, {"member": "Rh(Me-amd)(CO) + NH3 → RhH(Me-amd)(NH2)(CO) (Me-amd is N,N'-dimethylacetamidinate, C4H9N2)", "note": "Its own record has doubts.", "ωB97M-V": 9.6, "PW6B95-D3(BJ)": 12.3, "PBE0-D3(BJ)": -0.9, "r²SCAN-D4": -25.9}], "agreement": {"margin": 4.0, "all methods": {"on_each_member's_sign": {"agree": 2, "disagree": 3, "too_close_to_tell": 1}, "on_each_pair's_order": {"agree": 14, "disagree": 0, "too_close_to_tell": 1}}, "PW6B95-D3(BJ) against ωB97M-V": {"on_each_member's_sign": {"agree": 5, "disagree": 0, "too_close_to_tell": 1}, "on_each_pair's_order": {"agree": 14, "disagree": 0, "too_close_to_tell": 1}, "mean_difference": 0.6, "mean_absolute_difference_as_percent_of_the_mean_size": 14.4, "mean_absolute_difference_in_changes_between_members_as_percent_of_their_mean_size": 13.6}, "PBE0-D3(BJ) against ωB97M-V": {"on_each_member's_sign": {"agree": 5, "disagree": 0, "too_close_to_tell": 1}, "on_each_pair's_order": {"agree": 14, "disagree": 0, "too_close_to_tell": 1}, "mean_difference": -10.4, "mean_absolute_difference_as_percent_of_the_mean_size": 33.6, "mean_absolute_difference_in_changes_between_members_as_percent_of_their_mean_size": 11.8}, "r²SCAN-D4 against ωB97M-V": {"on_each_member's_sign": {"agree": 3, "disagree": 3}, "on_each_pair's_order": {"agree": 14, "disagree": 0, "too_close_to_tell": 1}, "mean_difference": -34.7, "mean_absolute_difference_as_percent_of_the_mean_size": 112.4, "mean_absolute_difference_in_changes_between_members_as_percent_of_their_mean_size": 13.2}}}]}